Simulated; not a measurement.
{"title": "Pt dissolved in TaB₂", "series": ["Guests in TaB₂, between the sites", "Guests in TaB₂, on the B site", "Guests in TaB₂, on the Ta site", "Pt in conducting borides, oxides and phosphides, between the sites", "Pt in conducting borides, oxides and phosphides, on a metal's site", "Pt in conducting borides, oxides and phosphides, on a non-metal's site"], "method": "Plane-wave PAW DFT in our DFT code, in a neutral periodic cell of the ideal crystal, of fixed size, at 0 K, with no zero-point energy or spin–orbit coupling. The learned potential PET-OMat-S 1.0 proposed starting structures, and gives none of the values. r²SCAN relaxed them with quicker settings: a 2×2×2 k-mesh, a smearing of 0.2 eV, coarser grids, larger cores for a host's late metals, and plane waves that fade out around 390 eV. r²SCAN's energies are single points at those structures, on a 6×6×5 mesh (interpolated from a coarser one) with that cutoff at 570 eV and a search for lower electronic and magnetic states, and are extrapolated from a smearing of 0.1 eV to none. PBEsol, RPBE and optB86b-vdW gave single points on the coarse mesh, with spin only where r²SCAN has moments and with those structures stretched to each one's own lattice, and take r²SCAN's correction for the mesh. Tantalum has 13 valence electrons.", "definitions": "A solution energy is that of putting one guest atom in the crystal, and is positive where that costs energy. The guest comes from face-centred cubic Pt. A removed host atom joins its own pure element (body-centred cubic Ta; α-rhombohedral B), so energies for different sites aren't for one equilibrium. A relaxation volume is by how much the defect would swell the crystal at a fixed shape (which the bulk modulus also assumes), from the cell's pressure. The strain energy is roughly what that swelling would take off the solution energy, and hasn't been taken off.", "known_errors": "These solution energies haven't been checked against measurements. In tests, a final mesh 1.6 times as dense moved 9 solution energies by 0.03 eV on average (0.9% of their size, and 0.06 eV at most). Cells of twice the size moved 15 solution energies by 0.05 eV on average (1.4% of their size, and 0.19 eV at most). VASP in our DFT code's place moved 9 solution energies by 0.01 eV on average (0.3% of their size, and 0.03 eV at most).", "host": {"name": "TaB₂", "structure": "AlB₂ type", "space_group": "P6/mmm (191)", "r²SCAN lattice constants, Å": [3.09, 3.09, 3.304], "r²SCAN bulk modulus, GPa": 315, "supercell": "192 sites, at least 12.36 Å from their images", "formation energy, eV per atom": {"r²SCAN": -0.68, "PBEsol": -0.71, "RPBE": -0.63, "optB86b-vdW": -0.66}, "r²SCAN mean Bader charges, e": {"Ta": 1.53, "B": -0.77}}, "sites": {"on the Ta site": {"solution energy, eV": {"against pure Ta": {"r²SCAN": 3.27, "PBEsol": 3.42, "RPBE": 3.05, "optB86b-vdW": 3.24}}, "agreement": "r²SCAN, PBEsol, RPBE and optB86b-vdW put it from 3.05 to 3.42 eV, a spread of 11% of r²SCAN's value.", "in r²SCAN": {"guest's nearest atoms' distances, Å": {"B": [2.12, 2.12, 2.25, 2.26, 2.36, 2.36, 2.71, 2.71], "Ta": [2.63, 2.7]}, "guest's Bader charge, e": -0.47, "guest's Bader volume, Å³": 15.2, "guest's moment, μB": 0.0, "relaxation volume, Å³": 5.1, "those distances in the perfect crystal, Å": {"B": [2.43, 2.43, 2.43, 2.43, 2.43, 2.43, 2.43, 2.43, 2.43, 2.43, 2.43, 2.43], "Ta": [3.09, 3.09, 3.09, 3.09, 3.09, 3.09]}, "guest's distance from the site, Å": 0.69, "largest move of a host atom, Å": 0.16, "strain energy of the fixed cell, eV": 0.01, "atoms around the guest (x y z from it, Å)": "B -0.94 -0.66 -1.78; B -0.94 -0.66 1.78; B -0.90 1.17 -1.70; B -0.90 1.17 1.71; B 0.65 -1.52 -1.68; B 0.65 -1.52 1.68; Ta -2.62 0.26 0.00; Ta -0.96 -2.52 0.00; B 0.66 2.03 -1.66; B 0.66 2.03 1.66; B 2.18 -0.62 -1.66; B 2.18 -0.62 1.66; B 2.18 1.14 -1.64; B 2.18 1.14 1.65; Ta -0.90 2.93 0.00; Ta 2.19 -2.41 0.00; B -2.47 -1.53 -1.66; B -2.47 -1.53 1.66; Ta 0.66 0.27 -3.36; Ta 0.66 0.27 3.37"}}, "on the B site": {"solution energy, eV": {"against pure B": {"r²SCAN": 1.75, "PBEsol": 2.01, "RPBE": 1.73, "optB86b-vdW": 1.9}}, "agreement": "r²SCAN, PBEsol, RPBE and optB86b-vdW put it from 1.73 to 2.01 eV, a spread of 16% of r²SCAN's value.", "in r²SCAN": {"guest's nearest atoms' distances, Å": {"B": [2.01, 2.01, 2.01]}, "guest's Bader charge, e": -1.76, "guest's Bader volume, Å³": 16.9, "guest's moment, μB": 0.0, "relaxation volume, Å³": 16.8, "those distances in the perfect crystal, Å": {"B": [1.78, 1.78, 1.78]}, "guest's distance from the site, Å": 0.0, "largest move of a host atom, Å": 0.23, "strain energy of the fixed cell, eV": 0.16, "atoms around the guest (x y z from it, Å)": "B -1.74 1.00 0.00; B 1.74 1.00 0.00; B 0.00 -2.01 0.00; Ta 0.00 1.90 1.80; Ta 0.00 1.90 -1.80; Ta 1.64 -0.96 -1.80; Ta -1.64 -0.96 1.80; Ta 1.64 -0.96 1.80; Ta -1.64 -0.96 -1.80; B 1.57 2.70 0.00; B -1.57 2.70 0.00; B 1.56 -2.71 0.00; B -1.56 -2.71 0.00; B 3.13 0.00 0.00; B -3.13 0.00 0.00; B 0.00 -0.01 -3.30; B 0.00 -0.01 3.30"}}, "added, as an interstitial": {"solution energy, eV": {"r²SCAN": 6.47, "PBEsol": 6.69, "RPBE": 6.16, "optB86b-vdW": 6.42}, "agreement": "r²SCAN, PBEsol, RPBE and optB86b-vdW put it from 6.16 to 6.69 eV, a spread of 8% of r²SCAN's value.", "in r²SCAN": {"form": "The guest is on a site of B, 0.01 Å from its centre. Empty or shared site: B (1.8 Å from the guest). An atom of B (2.1 Å from the guest) lies off the sites, 1.55 Å from an atom of B. An atom of B (2.1 Å from the guest) lies off the sites, 1.55 Å from an atom of B.", "guest's nearest atoms' distances, Å": {"B": [2.01, 2.02, 2.08, 2.08]}, "guest's moment, μB": 0.0, "relaxation volume, Å³": 26.8, "atoms around the guest (x y z from it, Å)": "B -1.75 0.98 0.00; B -0.02 -2.02 0.00; B 1.68 0.96 0.78; B 1.68 0.96 -0.77; Ta -1.64 -0.96 1.80; Ta -1.64 -0.96 -1.80; Ta -0.04 1.89 1.88; Ta -0.04 1.89 -1.88; Ta 1.61 -0.99 1.88; Ta 1.61 -0.99 -1.88; B 1.58 2.55 0.00; B 3.01 0.08 0.00; B -1.57 2.68 0.00; B 1.54 -2.70 0.00; B -3.14 -0.01 0.00; B -1.57 -2.72 0.00; B -0.01 -0.01 3.35; B -0.01 -0.01 -3.35; B 0.02 3.50 0.00", "strain energy of the fixed cell, eV": 0.4}}}, "notes_on_the_results": {"doubts": ["In r²SCAN this ideal crystal would gain by forming vacancies at any chemical potentials, so a real one probably differs from it, and nothing is given for an equilibrium."]}, "run_times": ["r²SCAN relaxation of the perfect supercell, in our DFT code (192 atoms): 106 s on 16 vCPUs (AMD EPYC).", "r²SCAN single points at the full cutoff, on the fine mesh with a search for lower electronic states, and on the coarse mesh, in our DFT code, 9 runs (192 to 193 atoms): 41 to 59 s each on one H100.", "single points in PBEsol, RPBE, optB86b-vdW, in our DFT code, 4 runs (192 to 193 atoms): 11 to 44 s each on one H100.", "relaxations of a reference crystal or molecule in each functional, in our DFT code, 8 runs (1 to 36 atoms): 11 to 83 s each on 8 vCPUs (AMD EPYC, AMD EPYC 9755).", "a search for single sites' forms with the learned potential PET-OMat-S 1.0, which only proposes structures, 2 runs (192 atoms): 101 to 140 s each on 4 vCPUs (AMD EPYC, Intel Xeon).", "r²SCAN relaxations of one site, in our DFT code, 2 runs (192 atoms): 170 to 267 s each on 8 vCPUs (AMD EPYC 9755, Intel Xeon 6975P-C).", "a search for forms and paths with the learned potential PET-OMat-S 1.0, which only proposes structures (193 atoms): 6,604 s on 8 vCPUs (AMD EPYC).", "a stretch of the search for the lowest path, which is many r²SCAN relaxations and elastic bands, in our DFT code, 2 runs (193 atoms): 1,531 to 2,702 s each on one H100.", "a search for forms and paths with the learned potential PET-MAD-S 1.6, which only proposes structures (193 atoms): 12,511 s on 8 vCPUs (AMD EPYC)."]}